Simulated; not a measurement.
{"material": "P-3m1 Sc₂C(0001) on Pnma LaAsTe(001)", "family": "metals on semiconductors and insulators", "design": {"substrate": "LaAsTe", "film": "Sc2C", "fit": 1}, "method": "One abrupt interface between two stoichiometric slabs in vacuum, at 0 K, with the film strained to the substrate. Indices are on the axes of each space group's standard setting. Each crystal was relaxed beforehand in r²SCAN+rVV10 in VASP. The learned potential PET-MAD ranked its faces and endings, and with D3 chose the arrangement, and but for magnetic metals and some other magnets set the film's thinning and inner displacements and each slab's far face, which DFT holds as they are. r²SCAN+rVV10 in our DFT code (PAW, 480 eV, dipole correction) relaxed up to 6 Å on each side of the interface, and the same atoms of each slab alone, for up to three pairs of endings. The values are those of the pair with the highest work of separation less the cost of its two cuts, which is the potential's less what the bare slabs gain in DFT. Band edges are those of the unstrained bulk crystals in HSE06, plus any spin–orbit shift from r²SCAN in VASP, lined up by the atoms' potentials in each slab's middle, and followed to the interface along any field there.", "check_against_measurements": {"summary": "The barriers were compared with published measurements on 249 pairs, whatever face was measured and with a pair's two barriers related by its measured gap, and were 0.45 eV off for electrons and 0.53 for holes (root mean square), with the largest misses on wide gaps. Their differences between two substrates under one metal beat predicting none, though for electrons only narrowly without the gaps of over 5 eV, but those between two metals on one substrate didn't: they were 0.44 eV off against 0.38, though 70% of those measured at 0.2 eV or more had the right sign. The works were compared with those of 62 pairs, mostly from liquid drops on ceramics or glass and then raised by 28% (the median by which the solid metals' calculated surface energies exceed their liquids' measured surface tensions), and were 0.76 J/m² too high on average, most of all on nitrides, SiC and diamond, and their differences were worse than predicting none (1.04 against 0.54 J/m²). The dipole is unchecked. Where two metals' barriers were calculated to differ by 0.65 eV or more, the measured difference was typically a third of that, so a ranking of metals is the calculation's, and may not hold in real contacts. The 25 electron barriers that were calculated at 0.6 eV or less, with 1.5 eV or more for holes, were 0.5 eV too low on average. About a fifth of the library was added after this comparison: most of its magnets, ordered alloys and semimetals, every crystal of over 24 atoms, and those with Pr, Nd or a noble gas. Eleven electron barriers with those metals, seven of them Cr's, were then 0.77 eV off, or 0.43 without Cr on BN, which was 2.2 eV too low. Three more were stopped unfinished.", "properties": {"electron barrier": {"bar": "missed, with an error in a change of substrate of 0.63 eV, against a bar of 0.40 and 1.31 for predicting no change", "least_change_taken_as_resolved": "0.65 eV"}, "hole barrier": {"bar": "missed, with an error in a change of substrate of 0.80 eV, against a bar of 0.40 and 1.71 for predicting no change", "least_change_taken_as_resolved": "0.8 eV"}}, "failed": {"a barrier's change between two metals on one substrate": "an error of 0.44 eV, against a bar of 0.40 and 0.38 for predicting no change", "work of separation": "an error in a change of 1.04 J/m², against a bar of 0.45 and 0.54 for predicting no change"}}, "known_limit": "Against measurements of liquid metals on crystals with a gap, this method's works of separation did worse than predicting no change. They are those of ideal, clean faces, and can be many times the measured ones, above all on diamond, SiC and nitrides.", "warnings": ["Spin–orbit coupling may close or invert LaAsTe's gap, which these edges don't allow for, so they may be out by a few tenths of an eV.", "Nothing tests how far the two crystals would react in time, or whether this interface could be grown. Other faces, endings or oxygen contents can give very different values."], "caution": "Some of these results are doubtful; see the notes after them.", "substrate": {"formula": "LaAsTe", "space_group": "Pnma", "lattice_lengths_A": [7.898, 4.183, 10.36], "face": "(001)", "cells_in_the_ending": 1, "outer_planes_before_relaxing": "LaTe, As at 1.2 Å, As at 2.0 Å", "on_the_relaxed_bare_face": "each element's outermost atom lies at a depth of 0.0 Å for Te, 0.5 Å for La and 1.2 Å for As", "hse06_gap_eV": 0.46, "r2scan_rvv10_gap_without_spin_orbit_coupling_eV": 0.27, "spin_orbit_coupling_included": true, "bare_ionisation_energy_eV": 4.18, "bare_electron_affinity_eV": 3.73}, "film": {"formula": "Sc2C", "space_group": "P-3m1", "lattice_lengths_A": [3.322, 3.322, 5.645], "face": "(0001)", "cells_in_the_ending": 1, "outer_planes_before_relaxing": "Sc, C at 1.2 Å, Sc at 2.5 Å", "on_the_relaxed_bare_face": "each element's outermost atom lies at a depth of 0.0 Å for Sc and 1.1 Å for C", "note": "The lattice lengths are the unstrained crystal's, and the bare levels the strained film's.", "bare_work_function_eV": 4.27}, "fit": "7 cells of Sc₂C(0001) on 2 of LaAsTe(001), with [1-540] along [010], in 66.1 Å² and 123 atoms; the film is strained by +3.8% and −4.8% in the plane and +0.4% along its normal", "values": {"electron_barrier_eV": -0.2, "hole_barrier_eV": 0.65, "work_of_separation_J_per_m2": 2.03, "shortest_distance_across_A": 2.65, "interface_dipole_eV": 0.74}, "standard_errors": {"electron_barrier_eV": 0.2, "hole_barrier_eV": 0.2, "interface_dipole_eV": 0.2}, "definitions": {"electron_barrier_eV": "The substrate's conduction edge less the Fermi level.", "hole_barrier_eV": "The Fermi level less the substrate's valence edge.", "work_of_separation_J_per_m2": "The energy to part the interface into two relaxed slabs, with the film still strained.", "shortest_distance_across_A": "The shortest distance between an atom of the substrate and one of the film.", "interface_dipole_eV": "How far joining raises the film's levels against the substrate's, from where a common vacuum level puts them.", "standard_errors": "Rough allowances for tied endings, a field in a slab, charge in r²SCAN's bands or a semimetal's gap on the k-mesh. They aren't statistical, and leave out the method's own error."}, "search": ["the learned potential PET-MAD, with D3's dispersion, relaxed 32 placings, and has a work of separation of 2.18 J/m² for this one", "LaAsTe ends, before relaxing and in one cell of its face, in LaTe, As at 1.2 Å, As at 2.0 Å", "Sc₂C ends, before relaxing and in one cell of its face, in Sc, C at 1.2 Å, Sc at 2.5 Å"], "other_endings": [], "bonding": "shortest distance across 2.65 Å (Sc–As, the film's atom first); contacts within 1.17 times their covalent radii and 0.7 Å of both atoms' shortest: Sc–As 4.5 per nm² at 2.65–2.81 Å, Sc–Te 9.1 per nm² at 2.89–3.57 Å", "structure": {"cell_A": [[-8.367, 0.0, 0.0], [-4.183, -7.898, 0.0], [0.0, 0.0, 53.76]], "symbols": "La Te As As Te La La Te As As Te La La Te As As Te La La Te As As Te La La Te As As Te La La Te As As Te La La Te As As Te La La Te As As Te La La Te As As Te La La Te As As Te La Sc C Sc Sc C Sc Sc C Sc Sc C Sc Sc C Sc Sc C Sc Sc C Sc Sc C Sc Sc C Sc Sc C Sc Sc C Sc Sc C Sc Sc C Sc Sc C Sc Sc C Sc Sc C Sc Sc C Sc Sc C Sc Sc C Sc Sc C Sc Sc C Sc", "substrate_atoms": 60, "positions_from_the_learned_potential_A": [[-5.22, -2.45, 7.45], [-7.32, -4.64, 6.87], [-5.23, -7.3, 8.09], [-7.32, -0.66, 9.0], [-5.23, -3.37, 10.4], [-7.32, -5.77, 10.15], [-7.32, -1.76, 12.21], [-5.23, -7.17, 12.27], [-7.32, -4.65, 13.43], [-5.23, -3.25, 14.23], [-7.32, -0.73, 15.39], [-5.23, -6.13, 15.44], [-5.23, -2.18, 17.39], [-7.32, -4.68, 17.45], [-5.23, -7.2, 18.61], [-7.32, -0.7, 19.41], [-5.23, -3.22, 20.57], [-7.32, -5.71, 20.62], [-7.32, -1.76, 22.57], [-5.23, -7.17, 22.63], [-7.32, -4.65, 23.79], [-5.23, -3.25, 24.59], [-7.32, -0.73, 25.75], [-5.23, -6.13, 25.8], [-5.2, -2.15, 27.73], [-7.3, -4.51, 27.67], [-5.31, -7.62, 29.28], [-4.86, -7.77, 31.73], [-5.26, -3.25, 31.19], [-7.31, -5.78, 30.53], [-9.4, -2.45, 7.45], [-3.14, -4.64, 6.87], [-9.41, -7.3, 8.09], [-3.14, -0.66, 9.0], [-9.41, -3.37, 10.4], [-3.14, -5.77, 10.15], [-3.14, -1.76, 12.21], [-9.41, -7.17, 12.27], [-3.14, -4.65, 13.43], [-9.41, -3.25, 14.23], [-3.14, -0.73, 15.39], [-9.41, -6.13, 15.44], [-9.41, -2.18, 17.39], [-3.14, -4.68, 17.45], [-9.41, -7.2, 18.61], [-3.14, -0.7, 19.41], [-9.41, -3.22, 20.57], [-3.14, -5.71, 20.62], [-3.14, -1.76, 22.57], [-9.41, -7.17, 22.63], [-3.14, -4.65, 23.79], [-9.41, -3.25, 24.59], [-3.14, -0.73, 25.75], [-9.41, -6.13, 25.8], [-9.46, -2.24, 27.7], [-3.17, -4.54, 27.58], [-9.4, -7.44, 29.1], [-3.33, -0.83, 29.97], [-9.48, -3.5, 31.32], [-3.11, -5.79, 30.37], [-6.14, -7.62, 46.89], [-7.96, -7.24, 45.72], [-6.77, -5.74, 44.45], [-7.43, -7.38, 41.51], [-9.24, -7.0, 40.27], [-8.07, -5.49, 39.03], [-8.75, -7.18, 36.03], [-10.58, -6.8, 34.83], [-9.43, -5.25, 33.67], [-5.54, -4.24, 46.89], [-7.36, -3.86, 45.72], [-6.18, -2.36, 44.45], [-6.84, -3.99, 41.51], [-8.64, -3.62, 40.27], [-7.47, -2.11, 39.03], [-8.17, -3.73, 36.09], [-10.01, -3.37, 34.9], [-8.88, -1.83, 33.67], [-11.52, -6.5, 46.89], [-4.97, -6.11, 45.72], [-3.79, -4.61, 44.45], [-4.44, -6.25, 41.51], [-6.25, -5.87, 40.27], [-5.08, -4.37, 39.03], [-5.82, -5.97, 36.13], [-7.59, -5.62, 34.8], [-6.45, -4.08, 33.67], [-2.55, -3.11, 46.89], [-4.37, -2.73, 45.72], [-3.19, -1.23, 44.45], [-3.85, -2.86, 41.51], [-5.66, -2.49, 40.27], [-4.48, -0.98, 39.03], [-5.18, -2.56, 36.03], [-7.01, -2.19, 34.74], [-5.84, -0.71, 33.5], [-8.53, -5.37, 46.89], [-10.35, -4.98, 45.72], [-9.17, -3.49, 44.45], [-9.82, -5.12, 41.51], [-3.27, -4.74, 40.27], [-2.09, -3.24, 39.03], [-2.79, -4.86, 36.12], [-4.63, -4.44, 34.88], [-3.4, -3.05, 33.57], [-7.93, -1.98, 46.89], [-1.38, -1.6, 45.72], [-0.2, -0.1, 44.45], [-9.23, -1.74, 41.51], [-2.67, -1.36, 40.27], [-5.68, -7.75, 39.03], [-2.25, -1.51, 36.08], [-4.0, -1.15, 34.65], [-6.97, -7.49, 33.61], [-4.94, -0.85, 46.89], [-6.76, -0.47, 45.72], [-9.76, -6.87, 44.45], [-6.24, -0.61, 41.51], [-8.05, -0.23, 40.27], [-11.05, -6.62, 39.03], [-7.57, -0.38, 36.09], [-5.26, -7.86, 34.97], [-4.07, -6.34, 33.77]], "relaxed_positions_A": [[-5.22, -2.45, 7.45], [-7.32, -4.64, 6.87], [-5.23, -7.3, 8.09], [-7.32, -0.66, 9.0], [-5.23, -3.37, 10.4], [-7.32, -5.77, 10.15], [-7.32, -1.76, 12.21], [-5.23, -7.17, 12.27], [-7.32, -4.65, 13.43], [-5.23, -3.25, 14.23], [-7.32, -0.73, 15.39], [-5.23, -6.13, 15.44], [-5.23, -2.18, 17.39], [-7.32, -4.68, 17.45], [-5.23, -7.2, 18.61], [-7.32, -0.7, 19.41], [-5.23, -3.22, 20.57], [-7.32, -5.71, 20.62], [-7.32, -1.76, 22.57], [-5.23, -7.17, 22.63], [-7.32, -4.65, 23.79], [-5.23, -3.25, 24.59], [-7.32, -0.73, 25.75], [-5.23, -6.13, 25.8], [-5.22, -2.15, 27.74], [-7.3, -4.52, 27.65], [-5.26, -7.6, 29.27], [-4.97, -7.73, 31.77], [-5.24, -3.24, 31.22], [-7.32, -5.78, 30.53], [-9.4, -2.45, 7.45], [-3.14, -4.64, 6.87], [-9.41, -7.3, 8.09], [-3.14, -0.66, 9.0], [-9.41, -3.37, 10.4], [-3.14, -5.77, 10.15], [-3.14, -1.76, 12.21], [-9.41, -7.17, 12.27], [-3.14, -4.65, 13.43], [-9.41, -3.25, 14.23], [-3.14, -0.73, 15.39], [-9.41, -6.13, 15.44], [-9.41, -2.18, 17.39], [-3.14, -4.68, 17.45], [-9.41, -7.2, 18.61], [-3.14, -0.7, 19.41], [-9.41, -3.22, 20.57], [-3.14, -5.71, 20.62], [-3.14, -1.76, 22.57], [-9.41, -7.17, 22.63], [-3.14, -4.65, 23.79], [-9.41, -3.25, 24.59], [-3.14, -0.73, 25.75], [-9.41, -6.13, 25.8], [-9.47, -2.25, 27.74], [-3.17, -4.57, 27.64], [-9.34, -7.37, 28.89], [-3.34, -0.77, 29.88], [-9.44, -3.44, 31.35], [-3.01, -5.87, 30.48], [-5.84, -7.66, 47.01], [-7.65, -7.28, 45.84], [-6.47, -5.78, 44.56], [-7.13, -7.41, 41.62], [-8.94, -7.04, 40.39], [-7.76, -5.53, 39.15], [-8.78, -7.12, 36.13], [-10.6, -6.76, 34.93], [-9.45, -5.24, 33.71], [-5.24, -4.28, 47.01], [-7.06, -3.89, 45.84], [-5.87, -2.39, 44.56], [-6.53, -4.03, 41.62], [-8.34, -3.65, 40.39], [-7.16, -2.15, 39.15], [-8.2, -3.7, 36.14], [-10.02, -3.33, 34.93], [-8.88, -1.81, 33.72], [-11.22, -6.53, 47.01], [-4.67, -6.15, 45.84], [-3.48, -4.65, 44.56], [-4.14, -6.28, 41.62], [-5.95, -5.91, 40.39], [-4.77, -4.4, 39.15], [-5.84, -5.95, 36.18], [-7.61, -5.6, 34.85], [-6.45, -4.05, 33.72], [-2.25, -3.15, 47.01], [-4.07, -2.76, 45.84], [-2.89, -1.27, 44.56], [-3.54, -2.9, 41.62], [-5.35, -2.52, 40.39], [-4.18, -1.02, 39.15], [-5.21, -2.55, 36.1], [-7.02, -2.18, 34.79], [-5.84, -0.65, 33.6], [-8.23, -5.4, 47.01], [-10.04, -5.02, 45.84], [-8.86, -3.52, 44.56], [-9.52, -5.16, 41.62], [-2.96, -4.78, 40.39], [-1.79, -3.27, 39.15], [-2.82, -4.84, 36.17], [-4.65, -4.44, 34.91], [-3.42, -3.03, 33.63], [-7.63, -2.02, 47.01], [-1.08, -1.64, 45.84], [0.1, -0.14, 44.56], [-8.92, -1.77, 41.62], [-2.36, -1.39, 40.39], [-5.37, -7.79, 39.15], [-2.26, -1.48, 36.14], [-4.03, -1.11, 34.75], [-7.02, -7.48, 33.68], [-4.64, -0.89, 47.01], [-6.46, -0.51, 45.84], [-9.46, -6.91, 44.56], [-5.93, -0.64, 41.62], [-7.74, -0.27, 40.39], [-10.75, -6.66, 39.15], [-7.6, -0.35, 36.16], [-5.26, -7.83, 34.98], [-4.06, -6.32, 33.82]], "largest_force_eV_per_A": 0.061}, "notes_on_the_results": {"warnings": ["The Fermi level has reached r²SCAN's own conduction band, whose carriers hold it back, so the barriers are less sure. The edges are read just behind the relaxed atoms.", "A negative barrier's size isn't reliable, since the edges were corrected after the charge had settled, and the k-mesh misses the band's extremum. It means that there is little or no barrier, and that the other is about the gap.", "The joined cell has rearranged, moving an atom of As in LaAsTe by 2.8 Å and an atom of Sc in Sc₂C by 1.8 Å, and another search could end elsewhere.", "Alone, the slab of Sc₂C has rearranged, moving an atom of Sc by 1.5 Å, much as in the joined cell. Its bare levels are that slab's, and the work is measured against it."]}, "run_times": ["structure search with the learned potential PET-MAD and D3 (123 atoms): 203 s on 16 vCPUs (AMD EPYC).", "r²SCAN+rVV10 potentials and edges of a bulk crystal in our DFT code (12 atoms): 10 s on 16 vCPUs (Intel Xeon).", "HSE06 band edges of a bulk crystal in our DFT code (12 atoms): 24 s on 16 vCPUs (AMD EPYC).", "r²SCAN+rVV10 relaxation of a slab in our DFT code, 2 runs (60 to 123 atoms): 83 to 378 s each on 16 vCPUs (AMD EPYC).", "r²SCAN+rVV10 single point of a slab in our DFT code, 2 runs (60 to 123 atoms): 71 to 491 s each on 16 vCPUs (AMD EPYC).", "r²SCAN+rVV10 relaxation of a slab in our DFT code (63 atoms): 168 s on 16 vCPUs (AMD EPYC).", "r²SCAN+rVV10 single point of a slab in our DFT code (63 atoms): 147 s on 16 vCPUs (AMD EPYC)."]}